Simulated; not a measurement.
{"what": "One Ar atom of 25 eV hits bare W(110), after adding 14.2 F per nm², along the normal, as an ion from a plasma would", "aimed_at": "point 1 of an evenly scattered sequence", "series": "Other records change one of the energy, the projectile, the angle, the aim and the surface.", "method": "Born–Oppenheimer dynamics on r²SCAN forces from plane-wave PAW DFT in VASP, at a cutoff of 400 eV, with the PAW files W_sv_GW, F_GW_new and Ar_GW, the Γ point, Gaussian smearing of 0.2 eV and no dipole correction. Our script moved the atoms by velocity Verlet, with a varying time step. The slab was relaxed in r²SCAN, to forces of 0.04 eV/Å, and starts at rest, with no thermal or zero-point motion. The Ar arrives as a neutral atom with 25 eV far from the surface, and stands for an ion that has been neutralised on its way in. The atoms at the slab's back are on weak springs, with friction and a mass of at least 16 daltons, so that they take up the shock as a deep solid would. Atoms over 5.4 Å to the side of the first contact have a weaker friction, which takes up what would have spread sideways, unless the projectile has touched them or they're off their sites. Spin-polarised states are tried as atoms come loose, but only for H and for those with two or more unpaired electrons when free, and not always for fast ones, which can be taken out from 1 Å beyond a bond's length. If a trial's state is lower, and the atom or group that gains the moment is loose, that gets the difference back as motion, having been pulled back by too high a state. Otherwise the difference is lost. Whatever comes clear of the slab is taken out of the cell, and its energy is corrected for the rest of its way by calculating it and the slab apart. The run ends 60 fs after the last atom had 1 eV or was on its way out, or at a limit of time or steps. It goes on for up to 510 fs after the hardest collision while a halogen, or a projectile heavier than He, is driven in and most of the energy is potential, since it may then rebound. If a bond has changed, an atom other than H is over 2 Å from its place, or the slab has gained or lost an atom, it's then relaxed with its back held, which is a sudden quench.", "surface": "The slab was cut from the bulk crystal, with 5 atomic layers. The lowest 2 are held at the bulk's places. The modified layer is the lowest of 24,953 structures that a search on learned potentials tried, of which r²SCAN+rVV10 in our DFT code relaxed and ranked the best. It needn't be the form that a plasma leaves. For this impact it was repeated sideways, to 2.17 times the area. The cell is W₁₃₀F₂₆, over 184 Å², and 10.6 Å thick. Here only 26 atoms count as its back, and the rest are free. Before the impact, as judged by distance, 26 of the cell's 26 F atoms are already bonded to the host.", "known_errors": "This is one trajectory, and no yield or mean. The first collision changes smoothly with the aim and the energy, but what leaves and what damage stays can change wholly with a shift of a few tenths of an Å, as a real surface's vibrations would bring. The surface is undamaged, where one under a plasma is soon disordered. The electrons stay in their ground state, so an ion's neutralisation energy and any heating of the electrons are left out. Along the part of its path that lies no more than 1 Å outside the slab, Lindhard and Scharff's formula puts the projectile's loss to them at 1.8 eV (7% of its energy), which is only a rough guide for so slow an atom. The usual cells' sizes and frictions were tested with the learned potential NEP89 and a ZBL repulsion, on 780 impacts of Ar at 25 to 75 eV on 13 surfaces, against cells of about 800 to 1,500 atoms, which for the amorphous ones were wider but no deeper. The projectile's fate was the same in 97%, and the energy that it kept differed by a mean 0.4% of the impact's. Where either cell lost an atom off its top, both lost as many in about 70%. The counts of broken bonds differed by 28% of their mean. This sort of impact hasn't been checked against measurements.", "depths": "Depths count down from the host's top, which is the highest atom of its own elements in the slab at rest, outside any loose molecule, and are negative above that. Bonds are judged by distance.", "first_atoms_near_the_line_of_flight_in_r²SCAN": [{"atom": "F", "depth_Å": -1.58, "off_the_line_by_Å": 1.68, "bonded_to": "2 W", "its_shortest_bond_Å": 2.06, "Bader_charge_e": -0.68}, {"atom": "F", "depth_Å": -1.26, "off_the_line_by_Å": 1.37, "bonded_to": "3 W", "its_shortest_bond_Å": 2.09, "Bader_charge_e": -0.71}, {"atom": "W", "depth_Å": 0.23, "off_the_line_by_Å": 1.33, "bonded_to": "10 W and 2 F", "its_shortest_bond_Å": 2.09, "Bader_charge_e": 0.52}, {"atom": "W", "depth_Å": 0.0, "off_the_line_by_Å": 1.88, "bonded_to": "10 W and 3 F", "its_shortest_bond_Å": 2.06, "Bader_charge_e": 0.68}], "outcome_in_r²SCAN": "The Ar is reflected, and keeps 5.25 eV (21.0% of its energy). Nothing else leaves within 537 fs. No bond is left broken or new.", "the_trajectory_in_r²SCAN": {"fs": 537, "steps": 194, "the_projectile's_greatest_depth_Å": -0.92, "its_closest_approaches_Å": {"F": 1.78, "W": 1.98}, "what_came_clear": [{"what": "Ar", "through": "the top", "clear_after_fs": 124, "kinetic_energy_far_away_eV": 5.25, "degrees_from_the_normal": 12, "turned_by_degrees": 168, "cost_of_the_rest_of_its_way_when_taken_out_eV": 0.03}], "greatest_kinetic_energy_of_one_of_the_slab's_atoms_eV": {"W": {"in_the_trajectory": 2.17, "from_a_head-on_collision_of_two_free_atoms": 14.66}, "F": {"in_the_trajectory": 5.22, "from_a_head-on_collision_of_two_free_atoms": 21.84}}, "where_the_energy_is_at_the_end_eV": {"the_motion_of_all_that_left": 5.25, "the_motion_of_all_that_stayed": 5.17, "potential_energy": 6.71, "taken_up_by_friction": 7.88, "lost_by_the_total's_error": 0.0}, "some_steps": {"columns": ["fs", "the projectile's depth, Å", "its kinetic energy, eV", "its nearest atom, Å", "the slab's kinetic energy, eV", "the potential energy, eV"], "rows": [[1.2, -4.35, 25.01, "F 3.24", 0.0, -0.03], [7.1, -3.7, 24.84, "F 2.71", 0.0, 0.1], [13.0, -3.06, 23.64, "F 2.25", 0.03, 1.25], [19.1, -2.44, 19.01, "F 1.87", 0.76, 5.15], [27.1, -1.76, 10.79, "F 1.87", 6.4, 7.68], [38.5, -1.11, 3.54, "W 2.00", 3.81, 17.62], [44.2, -0.95, 0.97, "W 1.99", 8.97, 14.95], [63.5, -1.26, 3.17, "F 1.98", 10.33, 11.39], [77.5, -1.86, 4.58, "F 2.39", 8.18, 11.99], [90.9, -2.49, 5.16, "F 2.67", 5.86, 13.48], [103.8, -3.13, 5.32, "F 3.07", 5.58, 13.39], [116.7, -3.77, 5.3, "F 3.44", 5.43, 13.34], [158.2, null, null, null, 5.44, 12.78], [498.0, null, null, null, 5.62, 6.91]]}}, "the_hardest_collision": {"about": "The step with the greatest force on the projectile, before anything had left. Its potential energy counts from the slab at rest and the projectile far away, and is a single point in each method on r²SCAN's structures. ", "fs": 44.2, "depth_Å": -0.95, "nearest_atom": "W", "distance_Å": 1.99, "r²SCAN_force_eV_per_Å": 17.4, "the_projectile's_kinetic_energy_eV": 0.97, "potential_energy_eV": {"r²SCAN": 14.95, "r²SCAN+rVV10": 14.65, "PBEsol": 13.82, "RPBE": 16.1}, "the_methods'_spread": "2.28 eV, which is 9% of the impact's energy"}, "starting_structure": {"about": "36 atoms at and beneath the first contact, relaxed in r²SCAN. All places are in Cartesian Å, with x and y from the aim, and z from the host's top. The line of flight crosses x = y = 0 at z = 3.58.", "cell": [[-2.86, 13.48, 0.0], [-11.915, -8.088, 0.0], [0.0, 0.0, 24.6]], "atoms": ["F -1.49 0.78 1.58", "F -1.95 -1.90 1.58", "F -1.00 3.49 1.58", "F 3.28 -1.91 1.58", "F 3.76 0.78 1.58", "F 1.31 -0.41 1.26", "F 0.83 -3.10 1.26", "F -3.94 -0.41 1.27", "F 1.81 2.29 1.25", "F -3.43 2.29 1.26", "W -1.81 -0.49 0.00", "W -1.33 2.21 0.00", "W 3.43 -0.49 0.00", "W -2.29 -3.19 0.00", "W 2.95 -3.19 0.00", "W 3.91 2.21 0.00", "W -0.86 4.90 0.00", "W 0.89 0.99 -0.23", "W 0.41 -1.71 -0.23", "W -0.06 -4.40 -0.23", "W -4.35 0.99 -0.23", "W 1.37 3.68 -0.23", "W -4.83 -1.71 -0.23", "W 1.89 -1.09 -2.28", "W 2.37 1.61 -2.28", "W -2.88 1.61 -2.28", "W -3.35 -1.09 -2.28", "W 1.41 -3.79 -2.28", "W -0.53 0.29 -2.35", "W -1.00 -2.41 -2.35", "W -0.05 2.99 -2.35", "W 4.72 0.29 -2.35", "W 0.93 0.95 -4.55", "W 0.45 -1.74 -4.55", "W -1.94 -0.38 -4.57", "W -1.47 2.32 -4.57"]}, "run_times": ["r²SCAN relaxation in VASP (156 atoms): 6,929 s on 32 vCPUs (AMD EPYC).", "single points of a free atom or molecule in VASP, in several spin states (r²SCAN) (1 atoms): 32 s on 16 vCPUs (AMD EPYC).", "a leg of a r²SCAN trajectory in VASP, 5 runs (157 atoms): 7,311 to 15,877 s each on 32 vCPUs (AMD EPYC, Intel Xeon).", "single points in VASP (r²SCAN, r²SCAN+rVV10, PBEsol, RPBE), 2 runs (156 to 157 atoms): 2,631 to 4,288 s each on 32 vCPUs (AMD EPYC, Intel Xeon).", "single points of a free atom or molecule in VASP, in several spin states (r²SCAN, r²SCAN+rVV10, PBEsol, RPBE) (1 atoms): 54 s on 16 vCPUs (AMD EPYC).", "r²SCAN single point in VASP, with Bader's charges by critic2 (156 atoms): 2,187 s on 32 vCPUs (Intel Xeon)."]}